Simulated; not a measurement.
{"material": "P4/mmm BaNb₄O₆(001) on Fm-3m PbSe(100)", "family": "metals on semiconductors and insulators", "design": {"substrate": "PbSe", "film": "BaNb4O6", "fit": 1}, "method": "One abrupt interface between two stoichiometric slabs in vacuum, at 0 K, with the film strained to the substrate. Indices are on the axes of each space group's standard setting. Each crystal was relaxed beforehand in r²SCAN+rVV10 in VASP. The learned potential PET-MAD ranked its faces and endings, and with D3 chose the arrangement, and but for magnetic metals and some other magnets set the film's thinning and inner displacements and each slab's far face, which DFT holds as they are. r²SCAN+rVV10 in our DFT code (PAW, 480 eV, dipole correction) relaxed up to 6 Å on each side of the interface, and the same atoms of each slab alone, for up to three pairs of endings. The values are those of the pair with the highest work of separation less the cost of its two cuts, which is the potential's. Band edges are those of the unstrained bulk crystals in HSE06, plus any spin–orbit shift, lined up by the atoms' potentials in each slab's middle, and followed to the interface along any field there. The spin–orbit shifts of PbSe are HSE06's own, on that build. They're how far the whole zone's edges move, against the mean potential, when the coupling is turned on.", "check_against_measurements": {"summary": "The barriers were compared with published measurements on 249 pairs, whatever face was measured and with a pair's two barriers related by its measured gap, and were 0.45 eV off for electrons and 0.53 for holes (root mean square), with the largest misses on wide gaps. Their differences between two substrates under one metal beat predicting none, though for electrons only narrowly without the gaps of over 5 eV, but those between two metals on one substrate didn't: they were 0.44 eV off against 0.38, though 70% of those measured at 0.2 eV or more had the right sign. The works were compared with those of 62 pairs, mostly from liquid drops on ceramics or glass and then raised by 28% (the median by which the solid metals' calculated surface energies exceed their liquids' measured surface tensions), and were 0.76 J/m² too high on average, most of all on nitrides, SiC and diamond, and their differences were worse than predicting none (1.04 against 0.54 J/m²). The dipole is unchecked. Where two metals' barriers were calculated to differ by 0.65 eV or more, the measured difference was typically a third of that, so a ranking of metals is the calculation's, and may not hold in real contacts. The 25 electron barriers that were calculated at 0.6 eV or less, with 1.5 eV or more for holes, were 0.5 eV too low on average. About a fifth of the library was added after this comparison: most of its magnets, ordered alloys and semimetals, every crystal of over 24 atoms, and those with Pr, Nd or a noble gas. Eleven electron barriers with those metals, seven of them Cr's, were then 0.77 eV off, or 0.43 without Cr on BN, which was 2.2 eV too low. Three more were stopped unfinished.", "properties": {"electron barrier": {"bar": "missed, with an error in a change of substrate of 0.63 eV, against a bar of 0.40 and 1.31 for predicting no change", "least_change_taken_as_resolved": "0.65 eV"}, "hole barrier": {"bar": "missed, with an error in a change of substrate of 0.80 eV, against a bar of 0.40 and 1.71 for predicting no change", "least_change_taken_as_resolved": "0.8 eV"}}, "failed": {"a barrier's change between two metals on one substrate": "an error of 0.44 eV, against a bar of 0.40 and 0.38 for predicting no change", "work of separation": "an error in a change of 1.04 J/m², against a bar of 0.45 and 0.54 for predicting no change"}}, "known_limit": "Against measurements of liquid metals on crystals with a gap, this method's works of separation did worse than predicting no change. They are those of ideal, clean faces, and can be many times the measured ones, above all on diamond, SiC and nitrides. Our DFT code often warns that a k-mesh, which is shifted off Γ, lacks the crystal's symmetry. For 107 bulk crystals with that warning, the HSE06 gaps were within 0.1 eV of VASP's. Its effect on the slabs is untested.", "warnings": ["Nothing tests how far the two crystals would react in time, or whether this interface could be grown. Other faces, endings or oxygen contents can give very different values."], "caution": "Some of these results are doubtful; see the notes after them.", "substrate": {"formula": "PbSe", "space_group": "Fm-3m", "lattice_lengths_A": [6.145, 6.145, 6.145], "face": "(100)", "cells_in_the_ending": 1, "outer_planes_before_relaxing": "PbSe, PbSe at 3.1 Å", "on_the_relaxed_bare_face": "each element's outermost atom lies at a depth of 0.0 Å for Se and 0.0 Å for Pb", "hse06_gap_eV": 0.15, "r2scan_rvv10_gap_without_spin_orbit_coupling_eV": 0.57, "spin_orbit_coupling_included": true, "bare_ionisation_energy_eV": 4.46, "bare_electron_affinity_eV": 4.3}, "film": {"formula": "BaNb4O6", "space_group": "P4/mmm", "lattice_lengths_A": [4.181, 4.181, 8.195], "face": "(001)", "cells_in_the_ending": 1, "outer_planes_before_relaxing": "NbO₂, Nb₂O at 2.1 Å", "on_the_relaxed_bare_face": "each element's outermost atom lies at a depth of 0.0 Å for O, 0.1 Å for Nb and 6.0 Å for Ba", "note": "The lattice lengths are the unstrained crystal's, and the bare levels the strained film's.", "bare_work_function_eV": 3.54}, "fit": "1 cell of BaNb₄O₆(001) on 1 of PbSe(100), with [010] along [011], in 18.9 Å² and 38 atoms; the film is strained by +3.9% and +3.9% in the plane and −2.7% along its normal", "values": {"electron_barrier_eV": null, "hole_barrier_eV": null, "work_of_separation_J_per_m2": 1.29, "shortest_distance_across_A": 2.72, "interface_dipole_eV": null}, "standard_errors": {"electron_barrier_eV": null, "hole_barrier_eV": null, "interface_dipole_eV": null}, "definitions": {"electron_barrier_eV": "The substrate's conduction edge less the Fermi level.", "hole_barrier_eV": "The Fermi level less the substrate's valence edge.", "work_of_separation_J_per_m2": "The energy to part the interface into two relaxed slabs, with the film still strained.", "shortest_distance_across_A": "The shortest distance between an atom of the substrate and one of the film.", "interface_dipole_eV": "How far joining raises the film's levels against the substrate's, from where a common vacuum level puts them.", "standard_errors": "Rough allowances for tied endings, a field in a slab, charge in r²SCAN's bands or a semimetal's gap on the k-mesh. They aren't statistical, and leave out the method's own error."}, "search": ["the learned potential PET-MAD, with D3's dispersion, relaxed 32 placings of 2 pairs of endings, and has a work of separation of 1.37 J/m² for this one", "PbSe ends, before relaxing and in one cell of its face, in PbSe, PbSe at 3.1 Å", "BaNb₄O₆ ends, before relaxing and in one cell of its face, in NbO₂, Nb₂O at 2.1 Å"], "other_endings": null, "bonding": "shortest distance across 2.72 Å (Nb–Se, the film's atom first); contacts within 1.17 times their covalent radii and 0.7 Å of both atoms' shortest: Nb–Se 5.3 per nm² at 2.72 Å", "structure": {"cell_A": [[4.345, 0.0, 0.0], [0.0, 4.345, 0.0], [0.0, 0.0, 51.2]], "symbols": "Pb Se Pb Se Pb Se Pb Se Pb Se Pb Se Pb Se Pb Se Ba O O O Nb Nb Nb O Nb O O Ba O O O Nb Nb Nb O Nb O O", "substrate_atoms": 16, "positions_from_the_learned_potential_A": [[2.17, 2.17, 6.64], [4.34, 4.34, 6.62], [4.34, 4.34, 9.52], [2.17, 2.17, 9.53], [2.17, 2.17, 12.73], [0.0, 0.0, 12.73], [0.0, 0.0, 15.8], [2.17, 2.17, 15.8], [2.17, 2.17, 18.87], [0.0, 0.0, 18.87], [0.0, 0.0, 21.95], [2.17, 2.17, 21.95], [2.17, 2.17, 24.98], [4.34, 4.33, 25.17], [4.34, 4.33, 28.19], [2.16, 2.16, 27.96], [4.33, 4.33, 44.4], [2.16, 2.15, 44.58], [2.16, 4.33, 42.73], [4.33, 2.16, 42.73], [2.16, 2.16, 42.6], [2.16, 4.33, 40.61], [4.33, 2.16, 40.61], [4.33, 4.33, 40.65], [2.16, 2.16, 38.67], [2.16, 4.33, 38.54], [4.34, 2.16, 38.54], [4.34, 4.33, 36.64], [2.17, 2.16, 36.64], [2.16, 4.33, 34.75], [4.34, 2.16, 34.75], [2.17, 2.16, 34.63], [2.17, 4.33, 32.65], [4.33, 2.15, 32.65], [4.34, 4.33, 32.69], [2.17, 2.16, 30.7], [2.16, 4.33, 30.6], [4.33, 2.16, 30.6]], "relaxed_positions_A": [[2.17, 2.17, 6.64], [4.34, 4.34, 6.62], [4.34, 4.34, 9.52], [2.17, 2.17, 9.53], [2.17, 2.17, 12.73], [0.0, 0.0, 12.73], [0.0, 0.0, 15.8], [2.17, 2.17, 15.8], [2.17, 2.17, 18.87], [0.0, 0.0, 18.87], [0.0, 0.0, 21.95], [2.17, 2.17, 21.95], [2.17, 2.17, 25.01], [4.34, 4.34, 25.16], [4.34, 4.34, 28.25], [2.17, 2.17, 27.94], [4.34, 4.34, 44.37], [2.16, 2.16, 44.55], [2.16, 4.33, 42.69], [4.34, 2.16, 42.69], [2.17, 2.16, 42.57], [2.17, 4.34, 40.58], [4.33, 2.16, 40.58], [4.34, 4.33, 40.61], [2.17, 2.16, 38.64], [2.16, 4.33, 38.51], [4.34, 2.16, 38.51], [4.34, 4.34, 36.6], [2.17, 2.16, 36.61], [2.17, 4.33, 34.7], [4.34, 2.16, 34.7], [2.17, 2.16, 34.58], [2.17, 4.34, 32.6], [4.34, 2.16, 32.6], [4.34, 4.34, 32.63], [2.17, 2.16, 30.66], [2.17, 4.34, 30.55], [4.34, 2.16, 30.55]], "largest_force_eV_per_A": 0.016}, "notes_on_the_results": {"warnings": ["Spin–orbit coupling may close or invert PbSe's gap, so its edges may be out by a few tenths of an eV.", "The Fermi level has reached r²SCAN's own conduction band, whose carriers hold it back, so the barriers are less sure. The edges are read just behind the relaxed atoms.", "The comparison with measurements had no search of the whole zone, and took every spin–orbit shift from r²SCAN, so it doesn't test how the edges of PbSe are found here."], "why_null": "Values of electron_barrier_eV, hole_barrier_eV, interface_dipole_eV and other_endings that aren't known to be sound are left out."}, "run_times": ["structure search with the learned potential PET-MAD and D3 (38 atoms): 84 s on 16 vCPUs (AMD EPYC).", "r²SCAN+rVV10 potentials and edges of a bulk crystal in our DFT code (2 atoms): 4 s on 16 vCPUs (AMD EPYC).", "HSE06 band edges of a bulk crystal in our DFT code (2 atoms): 6 s on 16 vCPUs (AMD EPYC).", "r²SCAN+rVV10 relaxation of a slab in our DFT code, 5 runs (16 to 38 atoms): 24 to 177 s each on 16 vCPUs (AMD EPYC, Intel Xeon).", "r²SCAN+rVV10 single point of a slab in our DFT code, 5 runs (16 to 38 atoms): 17 to 216 s each on 16 vCPUs (AMD EPYC, Intel Xeon).", "HSE06 band edges of PbSe, at listed points and over the zone, in our DFT code (2 atoms): 9 s on 16 vCPUs (Intel Xeon).", "HSE06 band edges of PbSe over the zone, without and with spin–orbit coupling, each started from r²SCAN, in our DFT code (2 atoms): 41 s on 16 vCPUs (Intel Xeon)."]}